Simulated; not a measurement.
{"series": "Wet etching by OH⁻, with 1 further water molecule: Si(OSiH₃)–OSiH₃, with OH or F on the centre", "what_changes": "the number of F groups on the centre", "about": "These values are gathered from the members' own records, and the series may have further members that aren't given here. A pair of members is compared in the methods that have both. The methods disagree on it if two put it in opposite orders, each by more than any stated margin, and it's otherwise too close to tell if one is within that margin. Signs are counted likewise. A percentage is null where the mean size is within the margin. Agreement between methods doesn't show that they're right.", "quantities": [{"quantity": "the free-energy barrier at 25 °C, in kJ/mol, as the largest rise from the separate reactants, their complex or an intermediate", "methods_and_checks": ["Each cluster is a free molecule, whose name gives the bond that breaks after a dash, or as atoms 1 and 2 of its SMILES, and one step's rate isn't a film's etch rate. The functionals' values are def2-TZVPD single points by PySCF 2.15.1, in SMD water unless another continuum is named, on B3LYP-D4's structures, which a learned potential proposed, and with B3LYP-D4's vibrations. Any CCSD(T) is Psi4 1.11's DLPNO, with MP2's correction to the basis limit and ωB97M-V's solvation. The separate reactants are the cluster alone, and the etchant with its waters, each at 1 mol/L but for water, which is pure. Every method's barrier is along the path whose top is the lowest found by ωB97M-V, though it may start from a minimum beside that path, and every method's highest free energy is on that same path, which needn't be the lowest by the other methods. These calculations missed their check against measurements. ωB97M-V's barriers are 13 kJ/mol (17%) off on average for molecules in water, and order 49 of 53 clearly different pairs rightly, but its differences are about as far off as the measured ones are large. Against films' etch rates it's 27 kJ/mol (30%) off for Si, Ge and their compounds, and 44 (54%) too low for metals' oxides. It orders only 24 of 35 clear pairs of films rightly, and wrongly makes nitride faster than silica in dilute HF, and Ge slower than Si in H₂O₂.", "The continuum alone hydrates a small ion too weakly, so with few waters the separate reactants lie too high, by tens of kJ/mol where there are none, and the levels above them are too low. The barrier can still be much higher, with so little water to carry a proton or hydrate the group that leaves.", "Water's own path also runs in such a bath, so a barrier above water's doesn't mean that this etchant slows the step."], "members": [{"member": "Si(OSiH₃)(OH)₂–OSiH₃", "note": "Associative.", "ωB97M-V": 51.6, "PBE0-D3(BJ)": 57.3, "r²SCAN-D4": 52.8, "LC-ωPBE-D3(BJ)": 54.1, "CCSD(T)": 56.5, "ωB97M-V in C-PCM": 46.6}, {"member": "Si(OSiH₃)F₂–OSiH₃", "note": "Associative.", "ωB97M-V": 65.0, "PBE0-D3(BJ)": 59.1, "r²SCAN-D4": 59.4, "LC-ωPBE-D3(BJ)": 67.7, "CCSD(T)": 63.3, "ωB97M-V in C-PCM": 63.5}], "agreement": {"margin": 4.0, "all methods": {"on_each_member's_sign": {"agree": 2, "disagree": 0}, "on_each_pair's_order": {"agree": 0, "disagree": 0, "too_close_to_tell": 1}}, "PBE0-D3(BJ) against ωB97M-V": {"on_each_member's_sign": {"agree": 2, "disagree": 0}, "on_each_pair's_order": {"agree": 0, "disagree": 0, "too_close_to_tell": 1}, "mean_difference": -0.1, "mean_absolute_difference_as_percent_of_the_mean_size": 9.9, "mean_absolute_difference_in_changes_between_members_as_percent_of_their_mean_size": 86.6}, "r²SCAN-D4 against ωB97M-V": {"on_each_member's_sign": {"agree": 2, "disagree": 0}, "on_each_pair's_order": {"agree": 1, "disagree": 0}, "mean_difference": -2.2, "mean_absolute_difference_as_percent_of_the_mean_size": 5.8, "mean_absolute_difference_in_changes_between_members_as_percent_of_their_mean_size": 50.7}, "LC-ωPBE-D3(BJ) against ωB97M-V": {"on_each_member's_sign": {"agree": 2, "disagree": 0}, "on_each_pair's_order": {"agree": 1, "disagree": 0}, "mean_difference": 2.6, "mean_absolute_difference_as_percent_of_the_mean_size": 4.5, "mean_absolute_difference_in_changes_between_members_as_percent_of_their_mean_size": 1.5}, "CCSD(T) against ωB97M-V": {"on_each_member's_sign": {"agree": 2, "disagree": 0}, "on_each_pair's_order": {"agree": 1, "disagree": 0}, "mean_difference": 1.6, "mean_absolute_difference_as_percent_of_the_mean_size": 5.7, "mean_absolute_difference_in_changes_between_members_as_percent_of_their_mean_size": 49.3}, "ωB97M-V in C-PCM against ωB97M-V": {"on_each_member's_sign": {"agree": 2, "disagree": 0}, "on_each_pair's_order": {"agree": 1, "disagree": 0}, "mean_difference": -3.25, "mean_absolute_difference_as_percent_of_the_mean_size": 5.6, "mean_absolute_difference_in_changes_between_members_as_percent_of_their_mean_size": 26.1}}}, {"quantity": "the path's highest free energy above the separate reactants at 25 °C, in kJ/mol", "methods_and_checks": ["Each cluster is a free molecule, whose name gives the bond that breaks after a dash, or as atoms 1 and 2 of its SMILES, and one step's rate isn't a film's etch rate. The functionals' values are def2-TZVPD single points by PySCF 2.15.1, in SMD water unless another continuum is named, on B3LYP-D4's structures, which a learned potential proposed, and with B3LYP-D4's vibrations. Any CCSD(T) is Psi4 1.11's DLPNO, with MP2's correction to the basis limit and ωB97M-V's solvation. The separate reactants are the cluster alone, and the etchant with its waters, each at 1 mol/L but for water, which is pure. Every method's barrier is along the path whose top is the lowest found by ωB97M-V, though it may start from a minimum beside that path, and every method's highest free energy is on that same path, which needn't be the lowest by the other methods. These calculations missed their check against measurements. ωB97M-V's barriers are 13 kJ/mol (17%) off on average for molecules in water, and order 49 of 53 clearly different pairs rightly, but its differences are about as far off as the measured ones are large. Against films' etch rates it's 27 kJ/mol (30%) off for Si, Ge and their compounds, and 44 (54%) too low for metals' oxides. It orders only 24 of 35 clear pairs of films rightly, and wrongly makes nitride faster than silica in dilute HF, and Ge slower than Si in H₂O₂.", "The continuum alone hydrates a small ion too weakly, so with few waters the separate reactants lie too high, by tens of kJ/mol where there are none, and the levels above them are too low. The barrier can still be much higher, with so little water to carry a proton or hydrate the group that leaves.", "Water's own path also runs in such a bath, so a barrier above water's doesn't mean that this etchant slows the step."], "members": [{"member": "Si(OSiH₃)(OH)₂–OSiH₃", "ωB97M-V": 20.0, "PBE0-D3(BJ)": 23.8, "r²SCAN-D4": 15.2, "LC-ωPBE-D3(BJ)": 27.3, "CCSD(T)": 25.6, "ωB97M-V in C-PCM": 2.1}, {"member": "Si(OSiH₃)F₂–OSiH₃", "ωB97M-V": 20.9, "PBE0-D3(BJ)": 27.5, "r²SCAN-D4": 18.7, "LC-ωPBE-D3(BJ)": 27.9, "CCSD(T)": 27.9, "ωB97M-V in C-PCM": 13.9}], "agreement": {"margin": 4.0, "all methods": {"on_each_member's_sign": {"agree": 1, "disagree": 0, "too_close_to_tell": 1}, "on_each_pair's_order": {"agree": 0, "disagree": 0, "too_close_to_tell": 1}}, "PBE0-D3(BJ) against ωB97M-V": {"on_each_member's_sign": {"agree": 2, "disagree": 0}, "on_each_pair's_order": {"agree": 0, "disagree": 0, "too_close_to_tell": 1}, "mean_difference": 5.2, "mean_absolute_difference_as_percent_of_the_mean_size": 25.4, "mean_absolute_difference_in_changes_between_members_as_percent_of_their_mean_size": null}, "r²SCAN-D4 against ωB97M-V": {"on_each_member's_sign": {"agree": 2, "disagree": 0}, "on_each_pair's_order": {"agree": 0, "disagree": 0, "too_close_to_tell": 1}, "mean_difference": -3.5, "mean_absolute_difference_as_percent_of_the_mean_size": 17.1, "mean_absolute_difference_in_changes_between_members_as_percent_of_their_mean_size": null}, "LC-ωPBE-D3(BJ) against ωB97M-V": {"on_each_member's_sign": {"agree": 2, "disagree": 0}, "on_each_pair's_order": {"agree": 0, "disagree": 0, "too_close_to_tell": 1}, "mean_difference": 7.15, "mean_absolute_difference_as_percent_of_the_mean_size": 35.0, "mean_absolute_difference_in_changes_between_members_as_percent_of_their_mean_size": null}, "CCSD(T) against ωB97M-V": {"on_each_member's_sign": {"agree": 2, "disagree": 0}, "on_each_pair's_order": {"agree": 0, "disagree": 0, "too_close_to_tell": 1}, "mean_difference": 6.3, "mean_absolute_difference_as_percent_of_the_mean_size": 30.8, "mean_absolute_difference_in_changes_between_members_as_percent_of_their_mean_size": null}, "ωB97M-V in C-PCM against ωB97M-V": {"on_each_member's_sign": {"agree": 1, "disagree": 0, "too_close_to_tell": 1}, "on_each_pair's_order": {"agree": 0, "disagree": 0, "too_close_to_tell": 1}, "mean_difference": -12.4, "mean_absolute_difference_as_percent_of_the_mean_size": 60.9, "mean_absolute_difference_in_changes_between_members_as_percent_of_their_mean_size": null}}}]}